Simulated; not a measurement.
{"material": "Pm-3m Cu₃Au(100) on P4/nmm WO₃(001)", "family": "metals on semiconductors and insulators", "design": {"substrate": "WO3", "film": "Cu3Au", "fit": 1}, "method": "One abrupt interface between two stoichiometric slabs in vacuum, at 0 K, with the film strained to the substrate. Indices are on the axes of each space group's standard setting. Each crystal was relaxed beforehand in r²SCAN+rVV10 in VASP. The learned potential PET-MAD ranked its faces and endings, and with D3 chose the arrangement, and but for magnetic metals and some other magnets set the film's thinning and inner displacements and each slab's far face, which DFT holds as they are. r²SCAN+rVV10 in our DFT code (PAW, 480 eV, dipole correction) relaxed up to 6 Å on each side of the interface, and the same atoms of each slab alone, for up to three pairs of endings. The values are those of the pair with the highest work of separation less the cost of its two cuts, which is the potential's less what the bare slabs gain in DFT. Band edges are those of the unstrained bulk crystals in HSE06, plus any spin–orbit shift from r²SCAN in VASP, lined up by the atoms' potentials in each slab's middle, and followed to the interface along any field there.", "check_against_measurements": {"summary": "The barriers were compared with published measurements on 249 pairs, whatever face was measured and with a pair's two barriers related by its measured gap, and were 0.45 eV off for electrons and 0.53 for holes (root mean square), with the largest misses on wide gaps. Their differences between two substrates under one metal beat predicting none, though for electrons only narrowly without the gaps of over 5 eV, but those between two metals on one substrate didn't: they were 0.44 eV off against 0.38, though 70% of those measured at 0.2 eV or more had the right sign. The works were compared with those of 62 pairs, mostly from liquid drops on ceramics or glass and then raised by 28% (the median by which the solid metals' calculated surface energies exceed their liquids' measured surface tensions), and were 0.76 J/m² too high on average, most of all on nitrides, SiC and diamond, and their differences were worse than predicting none (1.04 against 0.54 J/m²). The dipole is unchecked. Where two metals' barriers were calculated to differ by 0.65 eV or more, the measured difference was typically a third of that, so a ranking of metals is the calculation's, and may not hold in real contacts. The 25 electron barriers that were calculated at 0.6 eV or less, with 1.5 eV or more for holes, were 0.5 eV too low on average. About a fifth of the library was added after this comparison: most of its magnets, ordered alloys and semimetals, every crystal of over 24 atoms, and those with Pr, Nd or a noble gas. Eleven electron barriers with those metals, seven of them Cr's, were then 0.77 eV off, or 0.43 without Cr on BN, which was 2.2 eV too low. Three more were stopped unfinished.", "properties": {"electron barrier": {"bar": "missed, with an error in a change of substrate of 0.63 eV, against a bar of 0.40 and 1.31 for predicting no change", "least_change_taken_as_resolved": "0.65 eV"}, "hole barrier": {"bar": "missed, with an error in a change of substrate of 0.80 eV, against a bar of 0.40 and 1.71 for predicting no change", "least_change_taken_as_resolved": "0.8 eV"}}, "failed": {"a barrier's change between two metals on one substrate": "an error of 0.44 eV, against a bar of 0.40 and 0.38 for predicting no change", "work of separation": "an error in a change of 1.04 J/m², against a bar of 0.45 and 0.54 for predicting no change"}}, "known_limit": "Against measurements of liquid metals on crystals with a gap, this method's works of separation did worse than predicting no change. They are those of ideal, clean faces, and can be many times the measured ones, above all on diamond, SiC and nitrides.", "warnings": ["Nothing tests how far the two crystals would react in time, or whether this interface could be grown. Other faces, endings or oxygen contents can give very different values."], "caution": "Some of these results are doubtful; see the notes after them.", "substrate": {"formula": "WO3", "space_group": "P4/nmm", "lattice_lengths_A": [5.302, 5.302, 3.92], "face": "(001)", "cells_in_the_ending": 1, "outer_planes_before_relaxing": "O, WO₄ at 2.0 Å, W at 2.3 Å (the cut goes through a plane of O₂, and leaves it partly filled, with O)", "on_the_relaxed_bare_face": "each element's outermost atom lies at a depth of 0.0 Å for O and 1.7 Å for W", "hse06_gap_eV": 1.66, "r2scan_rvv10_gap_without_spin_orbit_coupling_eV": 0.94, "spin_orbit_coupling_included": true, "bare_ionisation_energy_eV": 8.55, "bare_electron_affinity_eV": 6.88}, "film": {"formula": "Cu3Au", "space_group": "Pm-3m", "lattice_lengths_A": [3.726, 3.726, 3.726], "face": "(100)", "cells_in_the_ending": 1, "outer_planes_before_relaxing": "Cu₂, CuAu at 1.9 Å", "on_the_relaxed_bare_face": "each element's outermost atom lies at a depth of 0.0 Å for Cu and 1.8 Å for Au", "note": "The lattice lengths are the unstrained crystal's, and the bare levels the strained film's.", "bare_work_function_eV": 4.51}, "fit": "2 cells of Cu₃Au(100) on 1 of WO₃(001), with [01-1] along [100], in 28.1 Å² and 80 atoms; the film is strained by +0.6% and +0.6% in the plane and −0.8% along its normal", "values": {"electron_barrier_eV": -0.82, "hole_barrier_eV": 2.49, "work_of_separation_J_per_m2": 1.13, "shortest_distance_across_A": 2.05, "interface_dipole_eV": -1.55}, "standard_errors": {"electron_barrier_eV": 0.82, "hole_barrier_eV": 0.82, "interface_dipole_eV": 0.82}, "definitions": {"electron_barrier_eV": "The substrate's conduction edge less the Fermi level.", "hole_barrier_eV": "The Fermi level less the substrate's valence edge.", "work_of_separation_J_per_m2": "The energy to part the interface into two relaxed slabs, with the film still strained.", "shortest_distance_across_A": "The shortest distance between an atom of the substrate and one of the film.", "interface_dipole_eV": "How far joining raises the film's levels against the substrate's, from where a common vacuum level puts them.", "standard_errors": "Rough allowances for tied endings, a field in a slab, charge in r²SCAN's bands or a semimetal's gap on the k-mesh. They aren't statistical, and leave out the method's own error."}, "search": ["the learned potential PET-MAD, with D3's dispersion, relaxed 32 placings of 2 pairs of endings, and has a work of separation of 1.33 J/m² for this one", "WO₃ ends, before relaxing and in one cell of its face, in O, WO₄ at 2.0 Å, W at 2.3 Å (the cut goes through a plane of O₂, and leaves it partly filled, with O)", "Cu₃Au ends, before relaxing and in one cell of its face, in Cu₂, CuAu at 1.9 Å"], "other_endings": ["in the same DFT with Cu₃Au ending in CuAu, Cu₂ at 1.9 Å, which ranks 0.40 J/m² behind: electron barrier −0.31 eV, hole barrier 1.98 eV, dipole −1.68 eV and work of separation 0.73 J/m², with a bare work function of 4.89 eV for Cu₃Au and Cu–O nearest across (its joined cell's furthest atom, of Cu, moved 0.16 Å; less sure, for charge in r²SCAN's own bands and a negative barrier)"], "bonding": "shortest distance across 2.05 Å (Cu–O, the film's atom first); contacts within 1.17 times their covalent radii and 0.7 Å of both atoms' shortest: Cu–O 14.2 per nm² at 2.05–2.27 Å", "structure": {"cell_A": [[5.302, 0.0, 0.0], [0.0, 5.302, 0.0], [0.0, 0.0, 50.4]], "symbols": "O W O O O O W O O W O O O O W O O W O O O O W O O W O O O O W O O W O O O O W O O W O O O O W O Cu Au Cu Cu Cu Au Cu Cu Cu Au Cu Cu Cu Au Cu Cu Cu Au Cu Cu Cu Au Cu Cu Cu Au Cu Cu Cu Au Cu Cu", "substrate_atoms": 48, "positions_from_the_learned_potential_A": [[5.3, 2.65, 6.56], [0.01, 2.65, 8.25], [3.95, 1.3, 8.52], [1.35, 1.3, 8.52], [1.35, 4.01, 8.51], [3.94, 4.0, 8.51], [2.66, 0.0, 8.94], [5.3, 2.66, 10.57], [2.65, 5.3, 10.66], [0.0, 2.65, 12.32], [3.98, 1.33, 12.58], [1.33, 1.33, 12.58], [1.33, 3.98, 12.58], [3.98, 3.98, 12.58], [2.65, 0.0, 12.84], [0.0, 2.65, 14.49], [2.65, 0.0, 14.59], [0.0, 2.65, 16.24], [3.98, 1.33, 16.5], [1.33, 1.33, 16.5], [1.33, 3.98, 16.5], [3.98, 3.98, 16.5], [2.65, 0.0, 16.76], [0.0, 2.65, 18.41], [2.65, 0.0, 18.51], [0.0, 2.65, 20.16], [3.98, 1.33, 20.42], [1.33, 1.33, 20.42], [1.33, 3.98, 20.42], [3.98, 3.98, 20.42], [2.65, 0.0, 20.68], [0.0, 2.65, 22.33], [2.65, 0.0, 22.43], [0.0, 2.65, 24.09], [3.98, 1.33, 24.34], [1.33, 1.33, 24.34], [1.33, 3.98, 24.34], [3.98, 3.98, 24.34], [2.66, 0.01, 24.45], [5.22, 2.57, 26.26], [2.71, 0.05, 26.36], [5.3, 2.64, 27.98], [3.99, 1.37, 28.53], [1.3, 1.32, 28.32], [1.33, 3.94, 28.2], [4.02, 3.98, 28.33], [2.65, 5.3, 28.24], [2.54, 5.19, 30.19], [5.28, 2.63, 43.7], [5.28, 5.28, 43.84], [1.31, 3.96, 42.0], [3.95, 3.95, 42.0], [5.28, 2.63, 40.16], [5.28, 5.28, 40.15], [1.3, 3.95, 38.32], [3.95, 3.95, 38.32], [5.28, 2.63, 36.48], [5.28, 5.28, 36.48], [1.28, 3.93, 34.63], [3.97, 3.93, 34.64], [5.28, 2.63, 32.71], [5.26, 5.29, 32.79], [1.2, 3.85, 30.94], [3.99, 3.93, 30.95], [2.63, 5.28, 43.7], [2.63, 2.63, 43.84], [3.96, 1.31, 42.0], [1.3, 1.3, 42.0], [2.63, 5.28, 40.16], [2.63, 2.63, 40.15], [3.95, 1.3, 38.32], [1.3, 1.3, 38.32], [2.63, 5.28, 36.48], [2.63, 2.63, 36.48], [3.97, 1.32, 34.65], [1.28, 1.32, 34.64], [2.62, 5.28, 32.96], [2.64, 2.61, 32.79], [4.07, 1.42, 30.85], [1.29, 1.34, 30.95]], "relaxed_positions_A": [[5.3, 2.65, 6.56], [0.01, 2.65, 8.25], [3.95, 1.3, 8.52], [1.35, 1.3, 8.52], [1.35, 4.01, 8.51], [3.94, 4.0, 8.51], [2.66, 0.0, 8.94], [5.3, 2.66, 10.57], [2.65, 5.3, 10.66], [0.0, 2.65, 12.32], [3.98, 1.33, 12.58], [1.33, 1.33, 12.58], [1.33, 3.98, 12.58], [3.98, 3.98, 12.58], [2.65, 0.0, 12.84], [0.0, 2.65, 14.49], [2.65, 0.0, 14.59], [0.0, 2.65, 16.24], [3.98, 1.33, 16.5], [1.33, 1.33, 16.5], [1.33, 3.98, 16.5], [3.98, 3.98, 16.5], [2.65, 0.0, 16.76], [0.0, 2.65, 18.41], [2.65, 0.0, 18.51], [0.0, 2.65, 20.16], [3.98, 1.33, 20.42], [1.33, 1.33, 20.42], [1.33, 3.98, 20.42], [3.98, 3.98, 20.42], [2.65, 0.0, 20.68], [0.0, 2.65, 22.33], [2.65, 0.0, 22.43], [0.0, 2.65, 24.09], [3.98, 1.33, 24.34], [1.33, 1.33, 24.34], [1.33, 3.98, 24.34], [3.98, 3.98, 24.34], [2.66, 0.01, 24.5], [5.22, 2.57, 26.26], [2.7, 0.04, 26.37], [5.3, 2.64, 27.98], [3.97, 1.39, 28.56], [1.27, 1.3, 28.33], [1.34, 3.91, 28.24], [4.04, 3.99, 28.34], [2.65, 5.29, 28.29], [2.55, 5.19, 30.19], [5.28, 2.63, 43.74], [5.28, 5.28, 43.88], [1.31, 3.96, 42.04], [3.95, 3.96, 42.04], [5.28, 2.63, 40.2], [5.28, 5.28, 40.19], [1.3, 3.95, 38.37], [3.95, 3.95, 38.37], [5.28, 2.63, 36.52], [5.28, 5.28, 36.52], [1.28, 3.94, 34.66], [3.97, 3.94, 34.67], [5.29, 2.64, 32.75], [5.26, 5.31, 32.81], [1.22, 3.87, 31.01], [3.99, 3.95, 31.0], [2.63, 5.28, 43.74], [2.63, 2.63, 43.88], [3.96, 1.31, 42.04], [1.3, 1.3, 42.04], [2.63, 5.28, 40.2], [2.63, 2.63, 40.19], [3.95, 1.3, 38.37], [1.3, 1.3, 38.37], [2.63, 5.28, 36.52], [2.63, 2.63, 36.52], [3.97, 1.32, 34.68], [1.28, 1.32, 34.67], [2.62, 5.28, 32.98], [2.65, 2.61, 32.81], [4.07, 1.42, 30.89], [1.29, 1.34, 31.0]], "largest_force_eV_per_A": 0.036}, "notes_on_the_results": {"warnings": ["Alone, the slab of WO₃ carries a field, by which its bare levels were moved 0.13 eV.", "WO₃'s bare levels, and so the dipole, are those of its partly filled plane, and may be far from a real surface's. So may the line-up, where the crystals hardly bond.", "The Fermi level has reached r²SCAN's own conduction band, whose carriers hold it back, so the barriers are less sure. The edges are read just behind the relaxed atoms.", "A negative barrier's size isn't reliable, since the edges were corrected after the charge had settled, and the k-mesh misses the band's extremum. It means that there is little or no barrier, and that the other is about the gap."]}, "run_times": ["structure search with the learned potential PET-MAD and D3 (80 atoms): 202 s on 16 vCPUs (AMD EPYC).", "r²SCAN+rVV10 potentials and edges of a bulk crystal in our DFT code (8 atoms): 8 s on 16 vCPUs (Intel Xeon).", "HSE06 band edges of a bulk crystal in our DFT code (8 atoms): 5 s on 16 vCPUs (AMD EPYC).", "r²SCAN+rVV10 relaxation of a slab in our DFT code, 5 runs (32 to 80 atoms): 30 to 627 s each on 16 vCPUs (AMD EPYC, Intel Xeon).", "r²SCAN+rVV10 single point of a slab in our DFT code, 5 runs (32 to 80 atoms): 24 to 391 s each on 16 vCPUs (AMD EPYC, Intel Xeon)."]}